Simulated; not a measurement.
{"formula": "Sr8Ni", "space_group": "Fm-3m", "property": "plasma frequency and Fermi velocity", "method": {"name": "r²SCAN", "program": "The DFT code and BoltzTraP2 26.3.1", "known_error": "In our tests on 28 metals, its plasma frequencies missed the measured ones by 13% in the median and were mostly too high, most of all in the magnets Fe and FeSn, at 1.7 and 2.6 times the measured."}, "notes": ["BoltzTraP2 interpolated the bands from 286 irreducible k-points. The sums over the Fermi surface are at 300 K, without spin–orbit coupling. The plasma frequency is Drude's, unscreened. All electrons are taken to have one mean free path λ, which isn't calculated. Correlations that make electrons heavier are left out.", "These are the figures of the magnetic order that is given, and can change much with that order.", "The remaining notes are on the crystal's structure and ground state.", "r²SCAN can give a metal moments that are too large, or that the real one lacks, and can choose the wrong order."], "caution": "The crystal's structure or ground state is in some doubt; see the notes after the results.", "values": {"plasma_frequency_eV": 2.71, "rms_fermi_velocity_1e5_m_per_s": 4.87, "resistivity_times_mean_free_path_1e-16_ohm_m2": 34.2, "spin_polarisation_of_current_percent": 17}, "structure": {"cell": {"a": 12.17}, "sites": [["Sr", "8c", 0.25, 0.25, 0.25], ["Sr", "24e", 0.2431, 0, 0], ["Ni", "4a", 0, 0, 0]], "relaxed_in": "r²SCAN", "starting_structure": "a guess, made by putting other elements into another crystal's structure, and relaxing or resizing it with learned potentials"}, "ground_state": {"method": "r²SCAN", "program": "dft", "energy_above_hull_meV_per_atom": 12, "magnetic_order": "ferromagnetic", "kind_of_order_is_decided_in_this_method": false}, "notes_on_the_results": {"notes": ["The mean plasma frequency is 2.07 eV for the majority spin and 1.74 eV for the minority spin, which add in squares. In these sums the two spins have 0.26 and 0.33 states per eV and atom, with root-mean-square velocities of 5.58 and 4.21 × 10⁵ m/s. With one relaxation time, the current's spin polarisation is 17%, in favour of the majority spin.", "The remaining notes are on the crystal's structure and ground state.", "The magnetic order is undecided, since a rougher run with opposed spins, which are slight within the atomic spheres, ended near or below parallel spins and wasn't followed up."]}, "run_times": {"this_property": ["r²SCAN single point with band energies, 9 runs (9 atoms, 6×6×6 k-mesh, spin-polarised): from 20 s (bands at 16 k-points) to 64 s (bands at 320 k-points) on 16 vCPUs (AMD EPYC), summing to 6.1 min.", "BoltzTraP2, band interpolation and Boltzmann transport, 5 runs (9 atoms): from 4 s (14 bands, 29 irreducible k-points) to 8 s (14 bands, 120 irreducible k-points) on 4 vCPUs (Intel Xeon), summing to 30 s.", "Together these used 1.7 vCPU-hours."]}}